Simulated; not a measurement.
{"material": "amorphous Si₈₀La₂₀ oxide", "family": "silicate, aluminate and oxynitride glasses", "design": {"Al": 0, "Mg": 0, "Sr": 0, "La": 20, "Y": 0, "Sc": 0, "Ta": 0, "Ti": 0, "nitrogen": 0}, "nominal_atomic_percent": {"Si": 27.59, "La": 6.9, "O": 65.52}, "method": "One small cell of this glass, which a learned potential quenched from the melt. r²SCAN in the DFT code relaxed the atoms without spin, in a cell whose volume the potential had set, and HSE06 was run on the result. A gap lies between a cell's highest filled and lowest empty levels at Γ, so tail and defect states count. The formation energy is from the elements' crystals and O₂ and N₂ molecules, with no correction. The quench is many orders of magnitude faster than any real melt's, and the glass has no hydrogen or pores, so a deposited film may be denser or lighter. This composition may crystallise or unmix when it is really melted.", "check_against_measurements": "None of these values has been checked against measurements.", "atoms_in_the_cell": {"La": 6, "O": 53, "Si": 22}, "shows_crystalline_order": false, "formation_energy_ev_per_atom": -3.073, "r2scan_gap_ev": 4.134, "hse06_gap_ev": 5.236, "relaxation": {"converged": true, "steps": 10, "energy_change_ev": -0.152, "largest_force_left_ev_per_angstrom": 0.013}, "structure_from_the_learned_potential": {"cubic_cell_side_angstrom": 10.733, "positions_angstrom": {"La": [[0.914, 6.938, 1.715], [7.485, 4.23, 8.224], [9.257, 4.184, 0.785], [5.706, 0.837, 8.812], [10.053, 7.199, 9.016], [6.54, 8.853, 5.536]], "O": [[5.164, 4.024, 5.248], [2.761, 5.224, 2.404], [6.571, 10.058, 10.135], [4.719, 5.998, 0.766], [8.976, 10.105, 3.871], [8.858, 7.853, 5.066], [7.887, 3.596, 6.139], [3.137, 2.719, 2.455], [3.976, 1.215, 0.419], [3.218, 9.782, 9.786], [6.805, 3.695, 3.176], [5.633, 6.092, 9.0], [8.589, 6.26, 7.092], [9.787, 10.292, 8.093], [7.899, 9.439, 1.616], [9.712, 4.361, 8.977], [9.131, 1.207, 6.32], [7.896, 1.673, 8.615], [7.159, 1.564, 4.659], [1.256, 0.851, 7.061], [5.211, 5.849, 3.333], [5.398, 3.089, 7.776], [7.945, 1.333, 2.254], [5.316, 7.573, 6.839], [3.122, 2.778, 6.558], [9.589, 2.851, 4.343], [7.074, 4.858, 10.668], [6.816, 7.514, 0.186], [3.142, 1.349, 8.773], [9.873, 5.475, 4.697], [3.388, 7.453, 8.631], [1.352, 3.169, 8.53], [0.072, 9.557, 5.754], [5.371, 1.472, 2.672], [0.186, 8.256, 3.408], [7.183, 10.36, 7.246], [3.308, 10.577, 2.501], [5.309, 9.215, 1.524], [10.17, 0.03, 1.613], [1.363, 7.921, 10.306], [0.649, 4.568, 1.612], [0.837, 2.191, 2.154], [3.457, 7.714, 2.422], [1.254, 3.907, 4.083], [3.963, 5.272, 7.197], [1.337, 9.071, 8.0], [1.349, 0.698, 10.733], [9.81, 6.448, 0.334], [9.881, 2.184, 0.111], [4.866, 9.206, 4.147], [7.211, 5.875, 4.814], [0.84, 5.86, 8.103], [0.089, 3.844, 6.483]], "Si": [[8.441, 2.312, 5.385], [4.545, 6.637, 7.871], [10.617, 4.013, 4.894], [0.323, 4.348, 8.031], [1.711, 3.639, 2.507], [9.99, 8.948, 4.484], [8.5, 0.519, 7.65], [8.742, 10.614, 2.319], [6.06, 6.115, 10.592], [2.153, 2.074, 7.661], [4.218, 9.196, 2.694], [2.827, 0.57, 10.193], [4.056, 6.144, 2.248], [0.44, 10.184, 7.191], [3.874, 1.341, 2.079], [6.645, 9.074, 0.646], [6.115, 4.813, 4.196], [6.778, 2.038, 3.157], [4.411, 3.792, 6.69], [2.344, 8.517, 9.199], [8.671, 6.245, 5.485], [0.181, 1.339, 0.972]]}}, "structure_relaxed_by_dft": {"cubic_cell_side_angstrom": 10.733, "positions_angstrom": {"La": [[0.952, 6.923, 1.733], [7.483, 4.235, 8.197], [9.244, 4.215, 0.811], [5.687, 0.806, 8.756], [10.043, 7.144, 9.058], [6.587, 8.743, 5.524]], "O": [[5.172, 4.051, 5.299], [2.784, 5.232, 2.383], [6.64, 10.123, 10.12], [4.775, 6.084, 0.805], [8.985, 10.09, 3.87], [8.902, 7.829, 5.073], [7.88, 3.614, 6.093], [3.177, 2.728, 2.523], [3.9, 1.221, 0.443], [3.215, 9.783, 9.8], [6.786, 3.668, 3.198], [5.594, 6.12, 9.0], [8.573, 6.23, 7.073], [9.758, 10.324, 8.109], [7.84, 9.441, 1.659], [9.711, 4.418, 8.987], [9.122, 1.219, 6.324], [7.837, 1.68, 8.576], [7.158, 1.549, 4.669], [1.206, 0.902, 7.073], [5.223, 5.833, 3.363], [5.391, 3.07, 7.776], [7.944, 1.332, 2.263], [5.289, 7.513, 6.797], [3.099, 2.778, 6.568], [9.604, 2.827, 4.34], [7.089, 4.921, 10.635], [6.861, 7.569, 0.094], [3.113, 1.349, 8.773], [9.904, 5.434, 4.696], [3.366, 7.497, 8.592], [1.347, 3.201, 8.559], [0.045, 9.579, 5.774], [5.381, 1.437, 2.635], [0.216, 8.269, 3.421], [7.177, 10.34, 7.214], [3.326, 10.558, 2.544], [5.242, 9.203, 1.382], [10.137, 0.026, 1.58], [1.345, 7.912, 10.29], [0.62, 4.543, 1.711], [0.905, 2.13, 2.132], [3.488, 7.719, 2.49], [1.297, 3.849, 4.134], [3.913, 5.245, 7.244], [1.329, 9.137, 8.009], [1.29, 0.658, 10.672], [9.855, 6.443, 0.398], [9.893, 2.219, 0.117], [5.063, 9.24, 4.039], [7.248, 5.875, 4.776], [0.844, 5.871, 8.05], [0.061, 3.803, 6.508]], "Si": [[8.437, 2.321, 5.372], [4.507, 6.627, 7.865], [10.637, 3.973, 4.912], [0.314, 4.367, 8.034], [1.71, 3.596, 2.544], [10.012, 8.942, 4.482], [8.471, 0.524, 7.633], [8.73, 10.609, 2.329], [6.074, 6.164, 10.573], [2.125, 2.1, 7.681], [4.268, 9.194, 2.665], [2.785, 0.568, 10.186], [4.079, 6.156, 2.277], [0.412, 10.223, 7.207], [3.853, 1.329, 2.105], [6.646, 9.108, 0.604], [6.126, 4.804, 4.225], [6.767, 2.012, 3.171], [4.394, 3.783, 6.721], [2.316, 8.542, 9.194], [8.709, 6.212, 5.476], [0.169, 1.332, 0.949]]}}, "run_times": ["a learned potential's quench at 7 K/ps in LAMMPS, 4 melts to a run, 4 runs (400 to 403 atoms): 2,944 to 3,125 s each on 4 vCPUs (AMD EPYC, Intel Xeon).", "a learned potential's quench of 6 small cells in LAMMPS (81 atoms): 172 s on 4 vCPUs (AMD EPYC).", "r²SCAN relaxation, 6 runs (79 to 81 atoms): 51 to 128 s each on 16 vCPUs (Intel Xeon).", "r²SCAN single point, 6 runs (79 to 81 atoms): 8 to 15 s each on 16 vCPUs (Intel Xeon).", "HSE06 single point, 6 runs (79 to 81 atoms): 19 to 40 s each on 16 vCPUs (Intel Xeon)."]}